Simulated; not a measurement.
{"material": "F-43m BN(110) on Pnma ScAlO₃(001)", "family": "junctions of semiconductors and insulators", "design": {"substrate": "ScAlO3", "film": "BN F-43m", "fit": 1}, "method": "One abrupt interface between two stoichiometric slabs in vacuum, at 0 K, with the film strained to the substrate. Indices are on the axes of each space group's standard setting. Each crystal was relaxed beforehand in r²SCAN+rVV10 in VASP. The learned potential PET-MAD ranked its faces and endings, and with D3 chose the arrangement, and but for magnetic metals and some other magnets set the film's thinning and inner displacements and each slab's far face, which DFT holds as they are. r²SCAN+rVV10 in our DFT code (PAW, 480 eV, dipole correction) relaxed up to 6 Å on each side of the interface, and the same atoms of each slab alone, for up to three pairs of endings. The values are those of the pair with the highest work of separation less the cost of its two cuts, which is the potential's less what the bare slabs gain in DFT. Band edges are those of the unstrained bulk crystals in HSE06, plus any spin–orbit shift from r²SCAN in VASP, lined up by the atoms' potentials in each slab's middle, and followed to the interface along any field there.", "check_against_measurements": {"summary": "The valence offsets were compared with published measurements on 103 pairs, whatever face was measured, and the conduction offsets on 40, many of them derived from measured gaps. They were 0.91 and 0.93 eV off (root mean square). Half of the valence offsets were within 0.38 eV, but 19 missed by over 1 eV, and the worst by 3.9 eV. Sorted afterwards, those with a face that is said to be made neutral by a partly filled plane, or with a warning of a field, did no better than predicting no change, and those with a gap of over 6 eV were about 1.2 eV off. The work and the dipole are unchecked. About a fifth of the library was added after this comparison: most of its magnets, ordered alloys and semimetals, every crystal of over 24 atoms, and those with Pr, Nd or a noble gas.", "properties": {"valence offset": {"bar": "missed, with a mean error in a change of 0.92 eV, against a bar of 0.35 and 1.76 for predicting no change", "least_change_taken_as_resolved": "0.95 eV"}, "conduction offset": {"bar": "missed, with a mean error in a change of 0.70 eV, against a bar of 0.35 and 1.42 for predicting no change", "least_change_taken_as_resolved": "0.95 eV"}}}, "known_limit": "Our DFT code often warns that a k-mesh, which is shifted off Γ, lacks the crystal's symmetry. For 107 bulk crystals with that warning, the HSE06 gaps were within 0.1 eV of VASP's. Its effect on the slabs is untested.", "warnings": ["Nothing tests how far the two crystals would react in time, or whether this interface could be grown. Other faces, endings or oxygen contents can give very different values."], "substrate": {"formula": "ScAlO3", "space_group": "Pnma", "lattice_lengths_A": [5.224, 7.183, 4.926], "face": "(001)", "cells_in_the_ending": 1, "outer_planes_before_relaxing": "O₂, O at 0.4 Å, Sc₂Al₂ at 0.9 Å, O at 1.5 Å", "on_the_relaxed_bare_face": "each element's outermost atom lies at a depth of 0.0 Å for O, 0.7 Å for Sc and 0.9 Å for Al", "hse06_gap_eV": 6.54, "r2scan_rvv10_gap_without_spin_orbit_coupling_eV": 5.15, "spin_orbit_coupling_included": false, "bare_ionisation_energy_eV": 7.71, "bare_electron_affinity_eV": 1.18}, "film": {"formula": "BN", "space_group": "F-43m", "lattice_lengths_A": [3.611, 3.611, 3.611], "face": "(110)", "cells_in_the_ending": 1, "outer_planes_before_relaxing": "BN, BN at 1.3 Å, BN at 2.6 Å", "on_the_relaxed_bare_face": "each element's outermost atom lies at a depth of 0.0 Å for N and 0.2 Å for B", "note": "The lattice lengths are the unstrained crystal's, and the bare levels the strained film's.", "hse06_gap_eV": 5.79, "r2scan_rvv10_gap_without_spin_orbit_coupling_eV": 4.96, "spin_orbit_coupling_included": false, "bare_ionisation_energy_eV": 8.0, "bare_electron_affinity_eV": 2.21}, "fit": "4 cells of BN(110) on 1 of ScAlO₃(001), with [1-10] along [100], in 37.5 Å² and 168 atoms; the film is strained by +2.3% and −0.5% in the plane and +0.2% along its normal", "values": {"valence_offset_eV": 1.06, "conduction_offset_eV": 0.32, "work_of_separation_J_per_m2": 1.79, "shortest_distance_across_A": 1.5, "interface_dipole_eV": 1.35, "alignment": "staggered (type II), with the lower conduction edge in ScAlO₃ and the higher valence edge in BN"}, "standard_errors": {}, "definitions": {"valence_offset_eV": "The film's valence edge less the substrate's.", "conduction_offset_eV": "The film's conduction edge less the substrate's.", "work_of_separation_J_per_m2": "The energy to part the interface into two relaxed slabs, with the film still strained.", "shortest_distance_across_A": "The shortest distance between an atom of the substrate and one of the film.", "interface_dipole_eV": "How far joining raises the film's levels against the substrate's, from where a common vacuum level puts them."}, "search": ["the learned potential PET-MAD, with D3's dispersion, relaxed 32 placings, and has a work of separation of 1.99 J/m² for this one", "ScAlO₃ ends, before relaxing and in one cell of its face, in O₂, O at 0.4 Å, Sc₂Al₂ at 0.9 Å, O at 1.5 Å", "BN ends, before relaxing and in one cell of its face, in BN, BN at 1.3 Å, BN at 2.6 Å"], "other_endings": [], "bonding": "shortest distance across 1.50 Å (B–O, the film's atom first); contacts within 1.17 times their covalent radii and 0.7 Å of both atoms' shortest: B–O 5.3 per nm² at 1.50–1.53 Å, N–Sc 5.3 per nm² at 2.18–2.29 Å", "structure": {"cell_A": [[5.224, 0.0, 0.0], [0.0, 7.183, 0.0], [0.0, 0.0, 48.0]], "symbols": "O O O Sc Al Al Sc O O O O O O Sc Al Al Sc O O O O O O Sc Al Al Sc O O O O O O Sc Al Al Sc O O O O O O Sc Al Al Sc O O O O O O Sc Al Al Sc O O O O O O Sc Al Al Sc O O O O O O Sc Al Al Sc O O O B N B N B N B N B N B N B N B N B N B N B N B N B N B N B N B N B N B N B N B N B N B N B N B N B N B N B N B N B N B N B N B N B N B N B N B N B N B N B N B N B N B N B N B N", "substrate_atoms": 80, "positions_from_the_learned_potential_A": [[0.85, 3.78, 7.39], [0.85, 7.0, 7.39], [2.44, 1.8, 7.7], [5.11, 5.39, 8.07], [2.49, 0.04, 8.25], [2.49, 3.55, 8.25], [0.34, 1.79, 8.12], [2.97, 5.39, 8.26], [4.16, 3.15, 9.14], [4.16, 0.44, 9.14], [1.63, 3.23, 9.83], [1.63, 0.36, 9.83], [0.25, 5.39, 10.07], [2.98, 1.8, 10.53], [5.21, 0.01, 10.66], [5.21, 3.58, 10.66], [2.22, 5.39, 10.84], [4.99, 1.8, 11.26], [3.64, 4.05, 11.62], [3.64, 6.72, 11.62], [1.02, 4.05, 12.2], [1.02, 6.72, 12.2], [2.39, 1.8, 12.55], [4.86, 5.39, 13.03], [2.61, 0.0, 13.14], [2.61, 3.59, 13.14], [0.36, 1.8, 13.24], [2.84, 5.39, 13.72], [4.21, 3.16, 14.08], [4.21, 0.43, 14.08], [1.59, 3.16, 14.66], [1.59, 0.43, 14.66], [0.22, 5.39, 15.01], [2.98, 1.8, 15.49], [0.0, 0.0, 15.6], [0.0, 3.59, 15.6], [2.25, 5.39, 15.7], [5.0, 1.8, 16.18], [3.63, 4.03, 16.54], [3.63, 6.75, 16.54], [1.02, 4.03, 17.12], [1.02, 6.75, 17.12], [2.39, 1.8, 17.48], [4.86, 5.39, 17.96], [2.61, 0.0, 18.06], [2.61, 3.59, 18.06], [0.36, 1.8, 18.17], [2.84, 5.39, 18.65], [4.21, 3.16, 19.0], [4.21, 0.43, 19.0], [1.59, 3.16, 19.58], [1.59, 0.43, 19.58], [0.22, 5.39, 19.94], [2.98, 1.8, 20.42], [0.0, 0.0, 20.52], [0.0, 3.59, 20.52], [2.25, 5.39, 20.63], [5.0, 1.8, 21.11], [3.61, 4.03, 21.42], [3.62, 6.74, 21.43], [1.06, 4.03, 22.05], [1.05, 6.75, 22.06], [2.38, 1.79, 22.53], [4.84, 5.39, 22.83], [2.63, 7.16, 23.0], [2.63, 3.61, 23.0], [0.32, 1.79, 23.1], [2.84, 5.38, 23.59], [4.34, 3.41, 23.7], [4.34, 0.17, 23.72], [1.74, 3.27, 24.72], [1.76, 0.3, 24.76], [0.34, 5.39, 25.1], [2.92, 1.81, 25.74], [5.2, 0.01, 25.29], [5.21, 3.58, 25.26], [2.41, 5.43, 25.59], [4.99, 1.8, 25.37], [3.75, 3.72, 26.39], [3.78, 7.0, 26.47], [1.15, 4.29, 40.39], [2.46, 4.93, 40.61], [2.46, 5.9, 39.38], [1.15, 6.77, 39.37], [1.15, 0.51, 38.04], [2.46, 5.0, 38.06], [2.46, 5.9, 36.79], [1.16, 6.79, 36.79], [1.16, 4.1, 35.51], [2.46, 5.0, 35.51], [2.46, 5.9, 34.23], [1.16, 6.79, 34.23], [1.16, 0.51, 32.95], [2.46, 5.0, 32.95], [2.46, 5.9, 31.67], [1.16, 6.79, 31.67], [1.16, 0.52, 30.43], [2.46, 4.99, 30.4], [2.47, 5.91, 29.11], [1.17, 6.79, 29.13], [1.14, 0.71, 28.12], [2.42, 4.99, 27.86], [1.15, 0.7, 40.39], [2.46, 1.34, 40.61], [2.46, 2.31, 39.38], [1.15, 3.18, 39.37], [1.15, 4.1, 38.04], [2.46, 1.41, 38.06], [2.46, 2.3, 36.79], [1.16, 3.2, 36.79], [1.16, 0.51, 35.51], [2.46, 1.41, 35.51], [2.46, 2.3, 34.23], [1.16, 3.2, 34.23], [1.16, 4.1, 32.95], [2.46, 1.41, 32.95], [2.46, 2.3, 31.67], [1.16, 3.2, 31.67], [1.16, 4.1, 30.43], [2.47, 1.41, 30.4], [2.48, 2.32, 29.09], [1.16, 3.18, 29.11], [1.14, 4.32, 28.13], [2.45, 1.37, 27.83], [3.76, 4.29, 40.39], [5.07, 4.93, 40.61], [5.07, 5.9, 39.38], [3.76, 6.77, 39.37], [3.77, 0.51, 38.04], [5.07, 5.0, 38.06], [5.07, 5.9, 36.79], [3.77, 6.79, 36.79], [3.77, 4.1, 35.51], [5.07, 5.0, 35.51], [5.07, 5.9, 34.23], [3.77, 6.79, 34.23], [3.77, 0.51, 32.95], [5.07, 5.0, 32.95], [5.07, 5.9, 31.67], [3.77, 6.79, 31.67], [3.77, 0.51, 30.39], [5.08, 5.0, 30.41], [5.07, 5.9, 29.12], [3.76, 6.77, 29.11], [3.8, 0.49, 27.83], [5.11, 4.97, 27.92], [3.76, 0.7, 40.39], [5.07, 1.34, 40.61], [5.07, 2.31, 39.38], [3.76, 3.18, 39.37], [3.77, 4.1, 38.04], [5.07, 1.41, 38.06], [5.07, 2.3, 36.79], [3.77, 3.2, 36.79], [3.77, 0.51, 35.51], [5.07, 1.41, 35.51], [5.07, 2.3, 34.23], [3.77, 3.2, 34.23], [3.77, 4.1, 32.95], [5.07, 1.41, 32.95], [5.07, 2.3, 31.67], [3.77, 3.2, 31.67], [3.77, 4.1, 30.38], [5.07, 1.41, 30.41], [5.06, 2.3, 29.09], [3.77, 3.19, 29.07], [3.78, 4.21, 27.79], [5.08, 1.33, 27.93]], "relaxed_positions_A": [[0.85, 3.78, 7.39], [0.85, 7.0, 7.39], [2.44, 1.8, 7.7], [5.11, 5.39, 8.07], [2.49, 0.04, 8.25], [2.49, 3.55, 8.25], [0.34, 1.79, 8.12], [2.97, 5.39, 8.26], [4.16, 3.15, 9.14], [4.16, 0.44, 9.14], [1.63, 3.23, 9.83], [1.63, 0.36, 9.83], [0.25, 5.39, 10.07], [2.98, 1.8, 10.53], [5.21, 0.01, 10.66], [5.21, 3.58, 10.66], [2.22, 5.39, 10.84], [4.99, 1.8, 11.26], [3.64, 4.05, 11.62], [3.64, 6.72, 11.62], [1.02, 4.05, 12.2], [1.02, 6.72, 12.2], [2.39, 1.8, 12.55], [4.86, 5.39, 13.03], [2.61, 0.0, 13.14], [2.61, 3.59, 13.14], [0.36, 1.8, 13.24], [2.84, 5.39, 13.72], [4.21, 3.16, 14.08], [4.21, 0.43, 14.08], [1.59, 3.16, 14.66], [1.59, 0.43, 14.66], [0.22, 5.39, 15.01], [2.98, 1.8, 15.49], [0.0, 0.0, 15.6], [0.0, 3.59, 15.6], [2.25, 5.39, 15.7], [5.0, 1.8, 16.18], [3.63, 4.03, 16.54], [3.63, 6.75, 16.54], [1.02, 4.03, 17.12], [1.02, 6.75, 17.12], [2.39, 1.8, 17.48], [4.86, 5.39, 17.96], [2.61, 0.0, 18.06], [2.61, 3.59, 18.06], [0.36, 1.8, 18.17], [2.84, 5.39, 18.65], [4.21, 3.16, 19.0], [4.21, 0.43, 19.0], [1.59, 3.16, 19.58], [1.59, 0.43, 19.58], [0.22, 5.39, 19.94], [2.98, 1.8, 20.42], [0.0, 0.0, 20.52], [0.0, 3.59, 20.52], [2.25, 5.39, 20.63], [5.0, 1.8, 21.11], [3.61, 4.03, 21.41], [3.61, 6.75, 21.41], [1.06, 4.03, 22.04], [1.06, 6.74, 22.05], [2.38, 1.79, 22.52], [4.84, 5.39, 22.83], [2.63, 7.16, 23.0], [2.63, 3.61, 23.0], [0.32, 1.8, 23.11], [2.84, 5.38, 23.58], [4.34, 3.42, 23.69], [4.34, 0.17, 23.7], [1.73, 3.26, 24.71], [1.74, 0.3, 24.75], [0.34, 5.39, 25.07], [2.92, 1.82, 25.75], [5.18, 0.0, 25.28], [5.19, 3.59, 25.26], [2.42, 5.45, 25.6], [4.98, 1.8, 25.34], [3.75, 3.71, 26.39], [3.77, 7.01, 26.46], [1.16, 4.3, 40.4], [2.46, 4.94, 40.61], [2.46, 5.91, 39.39], [1.16, 6.78, 39.37], [1.16, 0.52, 38.05], [2.47, 5.01, 38.06], [2.47, 5.9, 36.79], [1.16, 6.8, 36.79], [1.16, 4.11, 35.51], [2.47, 5.01, 35.51], [2.47, 5.9, 34.23], [1.16, 6.8, 34.23], [1.16, 0.52, 32.96], [2.47, 5.01, 32.96], [2.47, 5.9, 31.68], [1.16, 6.8, 31.68], [1.15, 0.54, 30.43], [2.46, 5.0, 30.4], [2.46, 5.91, 29.11], [1.16, 6.8, 29.13], [1.14, 0.71, 28.12], [2.43, 5.0, 27.85], [1.16, 0.71, 40.4], [2.46, 1.35, 40.61], [2.46, 2.32, 39.39], [1.16, 3.19, 39.37], [1.16, 4.11, 38.05], [2.47, 1.42, 38.06], [2.47, 2.31, 36.79], [1.16, 3.21, 36.79], [1.16, 0.52, 35.51], [2.47, 1.41, 35.51], [2.47, 2.31, 34.23], [1.16, 3.21, 34.23], [1.16, 4.11, 32.96], [2.47, 1.41, 32.96], [2.47, 2.31, 31.68], [1.16, 3.21, 31.68], [1.15, 4.12, 30.43], [2.47, 1.42, 30.4], [2.48, 2.32, 29.08], [1.16, 3.2, 29.11], [1.15, 4.32, 28.14], [2.45, 1.37, 27.83], [3.77, 4.3, 40.4], [5.08, 4.94, 40.61], [5.08, 5.91, 39.39], [3.77, 6.78, 39.37], [3.77, 0.52, 38.05], [5.08, 5.01, 38.06], [5.08, 5.9, 36.79], [3.78, 6.8, 36.79], [3.78, 4.11, 35.51], [5.08, 5.01, 35.51], [5.08, 5.9, 34.23], [3.78, 6.8, 34.23], [3.78, 0.52, 32.96], [5.08, 5.01, 32.96], [5.08, 5.9, 31.68], [3.78, 6.8, 31.68], [3.77, 0.51, 30.39], [5.07, 5.01, 30.41], [5.07, 5.91, 29.11], [3.76, 6.77, 29.1], [3.8, 0.49, 27.83], [5.12, 4.99, 27.9], [3.77, 0.71, 40.4], [5.08, 1.35, 40.61], [5.08, 2.32, 39.39], [3.77, 3.19, 39.37], [3.77, 4.11, 38.05], [5.08, 1.42, 38.06], [5.08, 2.31, 36.79], [3.78, 3.21, 36.79], [3.78, 0.52, 35.51], [5.08, 1.41, 35.51], [5.08, 2.31, 34.23], [3.78, 3.21, 34.23], [3.78, 4.11, 32.96], [5.08, 1.41, 32.96], [5.08, 2.31, 31.68], [3.78, 3.21, 31.68], [3.77, 4.1, 30.38], [5.07, 1.42, 30.41], [5.06, 2.31, 29.08], [3.77, 3.19, 29.06], [3.8, 4.21, 27.8], [5.09, 1.34, 27.9]], "largest_force_eV_per_A": 0.228}, "run_times": ["structure search with the learned potential PET-MAD and D3 (168 atoms): 471 s on 16 vCPUs (AMD EPYC).", "r²SCAN+rVV10 potentials and edges of a bulk crystal in our DFT code, 2 runs (2 to 20 atoms): 5 s each on 16 vCPUs (AMD EPYC).", "HSE06 band edges of a bulk crystal in our DFT code, 2 runs (2 to 20 atoms): 6 to 11 s each on 16 vCPUs (AMD EPYC).", "r²SCAN+rVV10 relaxation of a slab in our DFT code, 3 runs (80 to 168 atoms): 72 to 1,074 s each on 16 vCPUs (Intel Xeon).", "r²SCAN+rVV10 single point of a slab in our DFT code, 3 runs (80 to 168 atoms): 33 to 180 s each on 16 vCPUs (Intel Xeon)."]}